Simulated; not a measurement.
{"formula": "TiNbAl6", "space_group": "P4/mmm", "property": "plasma frequency and Fermi velocity", "method": {"name": "r²SCAN", "program": "The DFT code and BoltzTraP2 26.3.1", "known_error": "In our tests on 28 metals, its plasma frequencies missed the measured ones by 13% in the median and were mostly too high, most of all in the magnets Fe and FeSn, at 1.7 and 2.6 times the measured."}, "notes": ["BoltzTraP2 interpolated the bands from 400 irreducible k-points. The sums over the Fermi surface are at 300 K, without spin–orbit coupling. The plasma frequency is Drude's, unscreened. All electrons are taken to have one mean free path λ, which isn't calculated. Correlations that make electrons heavier are left out."], "structure": {"cell": {"a": 3.825, "c": 8.592}, "sites": [["Ti", "1a", 0, 0, 0], ["Nb", "1d", 0.5, 0.5, 0.5], ["Al", "1b", 0, 0, 0.5], ["Al", "1c", 0.5, 0.5, 0], ["Al", "4i", 0, 0.5, 0.2483]], "relaxed_in": "r²SCAN", "starting_structure": "a guess, made by putting other elements into another crystal's structure, and relaxing or resizing it with learned potentials"}, "values": {"plasma_frequency_eV": 2.78, "rms_fermi_velocity_1e5_m_per_s": 4.2, "resistivity_times_mean_free_path_1e-16_ohm_m2": 28.3, "lowest_plasma_frequency_eV": 2.5, "highest_plasma_frequency_eV": 2.9, "resistivity_times_mean_free_path_along_best_axis_1e-16_ohm_m2": 26.3, "resistivity_times_mean_free_path_along_worst_axis_1e-16_ohm_m2": 33.4}, "ground_state": {"method": "r²SCAN", "program": "dft", "energy_above_hull_meV_per_atom": 7, "magnetic_order": "none"}, "notes_on_the_results": {"notes": ["The plasma frequency is 2.90 eV in the ab plane and 2.50 along c, with a root mean square of 2.78. On their own k-mesh, these sums have 0.26 states per eV and atom at the Fermi level.", "The resistivity times λ is 26.3 × 10⁻¹⁶ Ω m² in the ab plane and 33.4 along c, with a harmonic mean of 28.3."]}, "run_times": {"this_property": ["r²SCAN single point with band energies, 2 runs (8 atoms, 384 k-points): 8 s (bands at 72 k-points) and 10 s (bands at 165 k-points) on 4 vCPUs (AMD EPYC).", "r²SCAN single point with band energies, 3 runs (8 atoms, 384 k-points): from 7 s to 9 s (both of those: bands at 320 k-points) on 16 vCPUs (AMD EPYC), summing to 24 s.", "BoltzTraP2, band interpolation and Boltzmann transport, 3 runs (8 atoms, 4 bands): from 3 s (72 irreducible k-points) to 5 s (400 irreducible k-points) on 4 vCPUs (AMD EPYC), summing to 11 s.", "Together these used 8.3 vCPU-minutes."]}}